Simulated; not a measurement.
{"formula": "Ba3AsAt2", "space_group": "C2/m", "property": "plasma frequency and Fermi velocity", "method": {"name": "r²SCAN+rVV10", "program": "The DFT code and BoltzTraP2 26.3.1", "known_error": "In our tests on 28 metals, its plasma frequencies missed the measured ones by 13% in the median and were mostly too high, most of all in the magnets Fe and FeSn, at 1.7 and 2.6 times the measured."}, "notes": ["BoltzTraP2 interpolated the bands from 336 irreducible k-points. The sums over the Fermi surface are at 300 K, without spin–orbit coupling. The plasma frequency is Drude's, unscreened. All electrons are taken to have one mean free path λ, which isn't calculated. Correlations that make electrons heavier are left out.", "The remaining notes are on the crystal's structure and ground state.", "Nearly all the compounds of At from which the hull is built are copies of like elements' compounds, so a missing competing phase is likelier than usual.", "Spin–orbit coupling, left out unless a result names it, is strong in At. In our r²SCAN tests it raised four astatides' formation energies by 0.2 eV per At atom, lowered KAtF₄'s by as much, and narrowed the astatides' gaps by up to 0.9 eV."], "values": {"plasma_frequency_eV": 2.6, "rms_fermi_velocity_1e5_m_per_s": 4.9, "resistivity_times_mean_free_path_1e-16_ohm_m2": 36.7, "lowest_plasma_frequency_eV": 2.37, "highest_plasma_frequency_eV": 2.74, "resistivity_times_mean_free_path_along_best_axis_1e-16_ohm_m2": 34.1, "resistivity_times_mean_free_path_along_worst_axis_1e-16_ohm_m2": 42.6}, "structure": {"cell": {"a": 8.499, "b": 14.657, "c": 8.722, "beta": 108.78}, "sites": [["Ba", "4i", 0.2924, 0, 0.7902], ["Ba", "8j", 0.2454, 0.3189, 0.7817], ["As", "4g", 0, 0.3314, 0], ["At", "2a", 0, 0, 0], ["At", "2d", 0, 0.5, 0.5], ["At", "4h", 0, 0.1549, 0.5]], "relaxed_in": "r²SCAN+rVV10", "starting_structure": "a guess, made by putting other elements into another crystal's structure, with its cell estimated from like compounds, by learned potentials and a fit to DFT's volumes"}, "ground_state": {"method": "r²SCAN+rVV10", "program": "dft", "energy_above_hull_meV_per_atom": 0, "magnetic_order": "none"}, "notes_on_the_results": {"notes": ["The plasma frequency is 2.74 eV along a, 2.69 along b and 2.37 normal to the ab plane, with a root mean square of 2.60. On their own k-mesh, these sums have 0.46 states per eV and atom at the Fermi level.", "The resistivity times λ is 34.1 × 10⁻¹⁶ Ω m² along b, 34.5 at 2° from a and 42.6 at 2° from the normal to the ab plane, with a harmonic mean of 36.7."]}, "run_times": {"this_property": ["r²SCAN+rVV10 single point with band energies, 5 runs (12 atoms, 100 k-points): from 37 s (bands at 129 k-points) to 2.0 min (bands at 320 k-points) on 16 vCPUs, summing to 6.0 min.", "BoltzTraP2, band interpolation and Boltzmann transport, 3 runs (12 atoms): from 2 s (5 bands, 53 irreducible k-points) to 2 s (4 bands, 336 irreducible k-points) on 4 vCPUs (AMD EPYC), summing to 6 s.", "Together these used 96 vCPU-minutes."]}}